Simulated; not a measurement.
{"formula": "Mg8Al3", "space_group": "P-1", "property": "Bader charges", "method": {"name": "r²SCAN, with Bader's analysis of the density", "program": "our DFT code", "known_error": "In our tests on over 100 crystals, our DFT code's and VASP's mean charges of an element differed by 0.01 e in the median, and by about 0.3 e at most, in perchlorates, where our DFT code's match a calculation with all the electrons."}, "notes": ["Sites are numbered by element in the order of the structure's list, and are given only where an element's atoms differ by 0.05 e or more.", "A Bader charge is not an oxidation state: in a salt it's usually smaller, and in an alloy it also counts how the atoms share the space.", "Our own script averages the atoms' charges, and gives any maximum of the density on a bond between two like atoms of a non-metal or metalloid to those atoms.", "Electrons between the atoms, as in an electride, count as an atom's unless the density has a maximum there."], "structure": {"cell": {"a": 8.127, "b": 8.262, "c": 8.378, "alpha": 69.75, "beta": 77.81, "gamma": 61.76}, "sites": [["Mg", "2i", 0.0099, 0.0944, 0.6413], ["Mg", "2i", 0.0348, 0.6232, 0.1034], ["Mg", "2i", 0.1281, 0.6458, 0.6964], ["Mg", "2i", 0.3113, 0.22, 0.3361], ["Mg", "2i", 0.3127, 0.9839, 0.1162], ["Mg", "2i", 0.3227, 0.1732, 0.7103], ["Mg", "2i", 0.3484, 0.7224, 0.8886], ["Mg", "2i", 0.3869, 0.5586, 0.3354], ["Al", "1a", 0, 0, 0], ["Al", "1g", 0, 0.5, 0.5], ["Al", "2i", 0.3398, 0.34, 0.961], ["Al", "2i", 0.3471, 0.8396, 0.5025]], "relaxed_in": "r²SCAN", "starting_structure": "a guess, made by putting other elements into another crystal's structure, and relaxing or resizing it with learned potentials"}, "values": {"mean_charges_e": {"Mg": 1.35, "Al": -3.61}, "charges_of_unlike_sites_e": {"Mg1": 1.36, "Mg2": 1.39, "Mg3": 1.31, "Mg4": 1.35, "Mg5": 1.39, "Mg6": 1.32, "Mg7": 1.38, "Mg8": 1.33, "Al1": -3.39, "Al2": -3.7, "Al3": -3.61, "Al4": -3.68}, "mean_basin_volumes_Å3": {"Mg": 8.8, "Al": 53.8}}, "ground_state": {"method": "r²SCAN", "program": "our DFT code", "energy_above_hull_meV_per_atom": 35, "magnetic_order": "none"}, "run_times": {"this_property": ["Our DFT code, r²SCAN single point with Bader charges (22 atoms, 210 k-points): 41 s on 16 vCPUs (AMD EPYC)."]}}